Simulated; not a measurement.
{"series": "added HX (0.9 per nm², or 1/6 for each (1×1) cell of the unreconstructed face), on bare rutile TiO₂(110)", "what_changes": "the halogen X", "about": "These values are gathered from the members' own records, and the series may have further members that aren't given here. A pair of members is compared in the methods that have both. The methods disagree on it if two put it in opposite orders, each by more than any stated margin, and it's otherwise too close to tell if one is within that margin. Signs are counted likewise. A percentage is null where the mean size is within the margin. Agreement between methods doesn't show that they're right.", "quantities": [{"quantity": "the mean energy of HX(g) → HX(surface, split or whole), in eV", "methods_and_checks": ["r²SCAN+rVV10, on the lowest structures that a search on learned potentials and DFT's relaxations found. A mean or a change counts from the starting surface. RPBE, rev-vdW-DF2 and HSE06 are single points on the r²SCAN+rVV10 structures and lattice, and of those only rev-vdW-DF2 has dispersion. The cell keeps the untreated lattice, so a modified layer can be strained. Energies have no zero-point, thermal or spin–orbit terms, and none is a barrier. These values haven't been checked against measurements."], "members": [{"member": "F", "note": "The added atoms lie on the surface, and break none of its back bonds. Still whole: 0 of the 1 HF.", "r²SCAN+rVV10": -1.72, "RPBE": -1.02, "rev-vdW-DF2": -1.49, "HSE06": -1.46}, {"member": "Cl", "note": "The added atoms lie on the surface, and break none of its back bonds. Still whole: 0 of the 1 HCl.", "r²SCAN+rVV10": -1.54, "RPBE": -0.71, "rev-vdW-DF2": -1.33, "HSE06": -1.23}, {"member": "Br", "note": "The added atoms lie on the surface, and break none of its back bonds. Still whole: 0 of the 1 HBr.", "r²SCAN+rVV10": -1.6, "RPBE": -0.74, "rev-vdW-DF2": -1.38, "HSE06": -1.27}], "agreement": {"margin": 0.03, "all methods": {"on_each_member's_sign": {"agree": 3, "disagree": 0}, "on_each_pair's_order": {"agree": 2, "disagree": 0, "too_close_to_tell": 1}}, "RPBE against r²SCAN+rVV10": {"on_each_member's_sign": {"agree": 3, "disagree": 0}, "on_each_pair's_order": {"agree": 2, "disagree": 0, "too_close_to_tell": 1}, "mean_difference": 0.797, "mean_absolute_difference_as_percent_of_the_mean_size": 49.2, "mean_absolute_difference_in_changes_between_members_as_percent_of_their_mean_size": 88.9}, "rev-vdW-DF2 against r²SCAN+rVV10": {"on_each_member's_sign": {"agree": 3, "disagree": 0}, "on_each_pair's_order": {"agree": 3, "disagree": 0}, "mean_difference": 0.22, "mean_absolute_difference_as_percent_of_the_mean_size": 13.6, "mean_absolute_difference_in_changes_between_members_as_percent_of_their_mean_size": 11.1}, "HSE06 against r²SCAN+rVV10": {"on_each_member's_sign": {"agree": 3, "disagree": 0}, "on_each_pair's_order": {"agree": 3, "disagree": 0}, "mean_difference": 0.3, "mean_absolute_difference_as_percent_of_the_mean_size": 18.5, "mean_absolute_difference_in_changes_between_members_as_percent_of_their_mean_size": 38.9}}}, {"quantity": "the rise of the vacuum level over the slab's inside, in eV", "methods_and_checks": ["r²SCAN+rVV10, on the lowest structures that a search on learned potentials and DFT's relaxations found. A mean or a change counts from the starting surface. RPBE, rev-vdW-DF2 and HSE06 are single points on the r²SCAN+rVV10 structures and lattice, and of those only rev-vdW-DF2 has dispersion. The cell keeps the untreated lattice, so a modified layer can be strained. Energies have no zero-point, thermal or spin–orbit terms, and none is a barrier. These values haven't been checked against measurements."], "members": [{"member": "F", "r²SCAN+rVV10": 0.0, "RPBE": 0.02, "rev-vdW-DF2": 0.0, "HSE06": 0.02}, {"member": "Cl", "r²SCAN+rVV10": 0.14, "RPBE": 0.17, "rev-vdW-DF2": 0.12, "HSE06": 0.15}, {"member": "Br", "r²SCAN+rVV10": 0.14, "RPBE": 0.16, "rev-vdW-DF2": 0.11, "HSE06": 0.15}], "agreement": {"margin": 0.03, "all methods": {"on_each_member's_sign": {"agree": 2, "disagree": 0, "too_close_to_tell": 1}, "on_each_pair's_order": {"agree": 2, "disagree": 0, "too_close_to_tell": 1}}, "RPBE against r²SCAN+rVV10": {"on_each_member's_sign": {"agree": 2, "disagree": 0, "too_close_to_tell": 1}, "on_each_pair's_order": {"agree": 2, "disagree": 0, "too_close_to_tell": 1}, "mean_difference": 0.0233, "mean_absolute_difference_as_percent_of_the_mean_size": 25.0, "mean_absolute_difference_in_changes_between_members_as_percent_of_their_mean_size": 7.1}, "rev-vdW-DF2 against r²SCAN+rVV10": {"on_each_member's_sign": {"agree": 2, "disagree": 0, "too_close_to_tell": 1}, "on_each_pair's_order": {"agree": 2, "disagree": 0, "too_close_to_tell": 1}, "mean_difference": -0.0167, "mean_absolute_difference_as_percent_of_the_mean_size": 17.9, "mean_absolute_difference_in_changes_between_members_as_percent_of_their_mean_size": 21.4}, "HSE06 against r²SCAN+rVV10": {"on_each_member's_sign": {"agree": 2, "disagree": 0, "too_close_to_tell": 1}, "on_each_pair's_order": {"agree": 2, "disagree": 0, "too_close_to_tell": 1}, "mean_difference": 0.0133, "mean_absolute_difference_as_percent_of_the_mean_size": 14.3, "mean_absolute_difference_in_changes_between_members_as_percent_of_their_mean_size": 7.1}}}]}